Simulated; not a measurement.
{"formula": "Fr2HgTe2", "space_group": "C2/m", "property": "band gap", "method": {"name": "HSE06, without phonons or spin–orbit coupling, but for the values that name the coupling", "program": "dft", "known_error": "In our tests on 150 semiconductors to which it gave 1 to 4 eV, HSE06 missed the measured gap by 0.3 eV on average, and was up to about 1 eV too narrow in ionic ones."}, "notes": ["The change that spin–orbit coupling makes to the gap is from HSE06 made self-consistent with it.", "In our tests on 16 gaps under 4 eV, HSE06 with the coupling was 0.2 eV narrower than measured on average, and it can be 1 eV narrower in an ionic crystal.", "Coordinates of k are in the reciprocal axes of the conventional cell.", "The remaining notes are on the crystal's structure and ground state.", "Nearly all the compounds of Fr from which the hull is built are copies of like elements' compounds, so a missing competing phase is likelier than usual."], "caution": "The crystal's structure or ground state is in some doubt; see the notes after the results.", "values": {"band_gap_eV": 2.26, "gap_type": "indirect", "valence_top_at": "zone-boundary point k = (1, 0, 0)", "conduction_bottom_at": "Γ", "least_direct_gap_eV": 2.37, "least_direct_gap_at": "Γ", "band_gap_with_spin_orbit_eV": 1.97, "least_direct_gap_with_spin_orbit_eV": 2.21}, "structure": {"cell": {"a": 16.404, "b": 6.278, "c": 4.893, "beta": 105.68}, "sites": [["Fr", "4i", 0.3448, 0, 0.0953], ["Hg", "2a", 0, 0, 0], ["Te", "4i", 0.1422, 0, 0.4034]], "relaxed_in": "r²SCAN+rVV10", "starting_structure": "a guess, made by putting other elements into another crystal's structure, with its cell estimated from like compounds, by learned potentials and a fit to DFT's volumes"}, "ground_state": {"method": "r²SCAN+rVV10", "program": "dft", "energy_above_hull_meV_per_atom": 1, "band_gap_eV": 1.85, "band_gap_with_spin_orbit_eV": 1.59, "magnetic_order": "none"}, "notes_on_the_results": {"notes": ["The remaining notes are on the crystal's structure and ground state.", "The crystal's relaxation moved far from the starting structure."]}, "run_times": {"this_property": ["HSE06 single point with band energies, 2 runs (5 atoms): 13 s (18 k-points, bands at 1 k-point) and 17 s (48 k-points, bands at 5 k-points) on 16 vCPUs (Intel Xeon).", "HSE06+SOC single point with band energies (5 atoms, 18 k-points, bands at 1 k-point): 4.9 min on 32 vCPUs (Intel Xeon).", "Together these used 2.7 vCPU-hours."]}}